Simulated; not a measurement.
{"series": "Competing phases: perovskite BaTiO₃ with 4 La for Ba in 8 formula units, made neutral, with its cations in a quasi-random order, stress-free", "what_changes": "what makes it neutral", "about": "These values are gathered from the members' own records, and the series may have further members that aren't given here. A pair of members is compared in the methods that have both. The methods disagree on it if two put it in opposite orders, each by more than any stated margin, and it's otherwise too close to tell if one is within that margin. Signs are counted likewise. A percentage is null where the mean size is within the margin. Agreement between methods doesn't show that they're right.", "quantities": [{"quantity": "its energy over the compounds into which it could split, in meV per formula unit", "methods_and_checks": ["DFT in VASP at 0 K, in small ordered cells, from structures that the learned potential PET-MAD proposed. Each functional has its own relaxations, but for HSE06, which is on the r²SCAN+rVV10 structures. For such cells it has no check against measurements. A doped cell is one arrangement in one shape of cell, either of which can decide the sign of a change."], "members": [{"member": "4 Al for Ti", "note": "As the cell repeats, its added La and Al atoms form an endless network of sites under 4 Å apart.", "r²SCAN+rVV10": 175.2, "PBEsol": 155.1, "LDA": 148.3, "HSE06": 172.6}, {"member": "4 Ga for Ti", "note": "As the cell repeats, its added La and Ga atoms form an endless network of sites under 4 Å apart.", "r²SCAN+rVV10": 49.3, "PBEsol": 55.4, "LDA": 40.2, "HSE06": 59.6}, {"member": "4 Sc for Ti", "note": "As the cell repeats, its added La and Sc atoms form an endless network of sites under 4 Å apart.", "r²SCAN+rVV10": 55.7, "PBEsol": 72.2, "LDA": 66.6, "HSE06": 61.9}], "agreement": {"margin": 1.5, "all methods": {"on_each_member's_sign": {"agree": 3, "disagree": 0}, "on_each_pair's_order": {"agree": 3, "disagree": 0}}, "PBEsol against r²SCAN+rVV10": {"on_each_member's_sign": {"agree": 3, "disagree": 0}, "on_each_pair's_order": {"agree": 3, "disagree": 0}, "mean_difference": 0.833, "mean_absolute_difference_as_percent_of_the_mean_size": 15.2, "mean_absolute_difference_in_changes_between_members_as_percent_of_their_mean_size": 29.1}, "LDA against r²SCAN+rVV10": {"on_each_member's_sign": {"agree": 3, "disagree": 0}, "on_each_pair's_order": {"agree": 3, "disagree": 0}, "mean_difference": -8.37, "mean_absolute_difference_as_percent_of_the_mean_size": 16.7, "mean_absolute_difference_in_changes_between_members_as_percent_of_their_mean_size": 30.0}, "HSE06 against r²SCAN+rVV10": {"on_each_member's_sign": {"agree": 3, "disagree": 0}, "on_each_pair's_order": {"agree": 3, "disagree": 0}, "mean_difference": 4.63, "mean_absolute_difference_as_percent_of_the_mean_size": 6.8, "mean_absolute_difference_in_changes_between_members_as_percent_of_their_mean_size": 10.2}}}]}